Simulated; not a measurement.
{"formula": "Zr6CoS2", "space_group": "Pnnm", "property": "Bader charges", "method": {"name": "r²SCAN, with Bader's analysis of the density", "program": "our DFT code", "known_error": "In our tests on over 100 crystals, our DFT code's and VASP's mean charges of an element differed by 0.01 e in the median, and by about 0.3 e at most, in perchlorates, where our DFT code's match a calculation with all the electrons."}, "notes": ["Sites are numbered by element in the order of the structure's list, and are given only where an element's atoms differ by 0.05 e or more.", "A Bader charge is not an oxidation state: in a salt it's usually smaller, and in an alloy it also counts how the atoms share the space.", "Our own script averages the atoms' charges, and gives any maximum of the density on a bond between two like atoms of a non-metal or metalloid to those atoms.", "Electrons between the atoms, as in an electride, count as an atom's unless the density has a maximum there."], "structure": {"cell": {"a": 12.795, "b": 15.513, "c": 3.44}, "sites": [["Zr", "4g", 0.0219, 0.103, 0], ["Zr", "4g", 0.0906, 0.5801, 0], ["Zr", "4g", 0.3047, 0.7044, 0], ["Zr", "4g", 0.3279, 0.4846, 0], ["Zr", "4g", 0.3823, 0.9128, 0], ["Zr", "4g", 0.4131, 0.2517, 0], ["Co", "4g", 0.2598, 0.0924, 0], ["S", "4g", 0.0628, 0.2868, 0], ["S", "4g", 0.1897, 0.8489, 0]], "relaxed_in": "r²SCAN", "starting_structure": "a guess, made by putting other elements into another crystal's structure, and relaxing or resizing it with learned potentials"}, "values": {"mean_charges_e": {"Zr": 0.89, "Co": -2.12, "S": -1.61}, "charges_of_unlike_sites_e": {"Zr1": 0.48, "Zr2": 0.8, "Zr3": 1.26, "Zr4": 1.08, "Zr5": 0.71, "Zr6": 1.02}, "mean_basin_volumes_Å3": {"Zr": 17.9, "Co": 21.3, "S": 21.0}}, "ground_state": {"method": "r²SCAN", "program": "our DFT code", "energy_above_hull_meV_per_atom": 0, "magnetic_order": "none"}, "run_times": {"this_property": ["Our DFT code, r²SCAN single point with Bader charges (36 atoms, 132 k-points): 91 s on 16 vCPUs (Intel Xeon)."]}}